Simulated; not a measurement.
{"formula": "La2YB10O19", "space_group": "C2", "property": "band gap", "method": {"name": "HSE06, without phonons or spin–orbit coupling", "program": "dft", "known_error": "We have no test on such magnets, and in our tests on 44 magnetic insulators of 3d metals HSE06 missed the measured gap by 0.7 eV on average."}, "notes": ["The least direct gap is taken within one spin.", "HSE06's band edges were sought on its k-mesh, at points where the ground state's bands lie at or near their edges, and where its own levels pointed to a narrower gap. So a place that symmetry doesn't fix is usually taken from those bands, and is only rough.", "Coordinates of k are in the reciprocal axes of the conventional cell.", "The remaining notes are on the crystal's structure and ground state.", "Without a U, r²SCAN can turn an insulating oxide or halide with moments into a metal.", "r²SCAN can give a metal moments that are too large, or that the real one lacks, and can choose the wrong order."], "caution": "The crystal's structure or ground state is in some doubt; see the notes after the results.", "values": {"band_gap_eV": 0.36, "gap_type": "indirect, but nearly direct", "valence_top_at": "zone-boundary point k = (0.5, 0.5, −0.5)", "conduction_bottom_at": "near k = (0, 0.63, 0.5)", "least_direct_gap_eV": 0.37, "least_direct_gap_at": "near k = (0, 0.55, 0.5)", "sizes_of_the_largest_moments_within_atomic_spheres_μB": {"Y": 0.19}}, "structure": {"cell": {"a": 11.077, "b": 6.58, "c": 9.152, "beta": 91.1}, "sites": [["La", "4c", 0.1613, 0, 0.6399], ["Y", "2a", 0, 0.178, 0], ["B", "4c", 0.0407, 0.679, 0.3337], ["B", "4c", 0.068, 0.3107, 0.3753], ["B", "4c", 0.1121, 0.4412, 0.7715], ["B", "4c", 0.1768, 0.9937, 0.2934], ["B", "4c", 0.2376, 0.9883, 0.0284], ["O", "2b", 0, 0.2393, 0.5], ["O", "4c", 0.013, 0.2916, 0.7556], ["O", "4c", 0.0737, 0.8781, 0.3601], ["O", "4c", 0.0698, 0.6467, 0.7281], ["O", "4c", 0.1104, 0.5244, 0.3865], ["O", "4c", 0.1537, 0.0229, 0.1377], ["O", "4c", 0.1453, 0.4393, 0.9295], ["O", "4c", 0.1787, 0.1905, 0.3683], ["O", "4c", 0.1955, 0.014, 0.8921], ["O", "4c", 0.2133, 0.3803, 0.6823]], "relaxed_in": "r²SCAN", "starting_structure": "a guess, made by putting other elements into another crystal's structure, and relaxing or resizing it with learned potentials"}, "ground_state": {"method": "r²SCAN", "program": "dft", "energy_above_hull_meV_per_atom": 66, "band_gap_eV": 0.0, "magnetic_order": "ferromagnetic", "kind_of_order_is_decided_in_this_method": false}, "notes_on_the_results": {"notes": ["Both edges belong to the majority spin.", "The remaining notes are on the crystal's structure and ground state.", "The magnetic order is undecided, since the lowest states are too close to rank with confidence.", "The ground state's Fermi level lies about 0.3 eV above a gap of about 5.8 eV, with 1 electron between them for every 32 atoms. A functional without exact exchange, or a high symmetry, can spread out a carrier that the real crystal traps."]}, "run_times": {"this_property": ["HSE06 single point with band energies, 2 runs (32 atoms, 48 k-points, spin-polarised): 3.2 min (bands at 9 k-points) and 4.2 min (bands at 14 k-points) on 16 vCPUs (AMD EPYC)."]}}